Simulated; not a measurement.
{"material": "P4₂/mnm MgF₂(110) on R-3m SnSb₂Te₄(0001)", "family": "junctions of semiconductors and insulators", "design": {"substrate": "SnSb2Te4", "film": "MgF2", "fit": 1}, "method": "One abrupt interface between two stoichiometric slabs in vacuum, at 0 K, with the film strained to the substrate. Indices are on the axes of each space group's standard setting. Each crystal was relaxed beforehand in r²SCAN+rVV10 in VASP. The learned potential PET-MAD ranked its faces and endings, and with D3 chose the arrangement, and but for magnetic metals and some other magnets set the film's thinning and inner displacements and each slab's far face, which DFT holds as they are. r²SCAN+rVV10 in our DFT code (PAW, 480 eV, dipole correction) relaxed up to 6 Å on each side of the interface, and the same atoms of each slab alone, for up to three pairs of endings. The values are those of the pair with the highest work of separation less the cost of its two cuts, which is the potential's less what the bare slabs gain in DFT. Band edges are those of the unstrained bulk crystals in HSE06, plus any spin–orbit shift from r²SCAN in VASP, lined up by the atoms' potentials in each slab's middle, and followed to the interface along any field there.", "check_against_measurements": {"summary": "The valence offsets were compared with published measurements on 103 pairs, whatever face was measured, and the conduction offsets on 40, many of them derived from measured gaps. They were 0.91 and 0.93 eV off (root mean square). Half of the valence offsets were within 0.38 eV, but 19 missed by over 1 eV, and the worst by 3.9 eV. Sorted afterwards, those with a face that is said to be made neutral by a partly filled plane, or with a warning of a field, did no better than predicting no change, and those with a gap of over 6 eV were about 1.2 eV off. The work and the dipole are unchecked. About a fifth of the library was added after this comparison: most of its magnets, ordered alloys and semimetals, every crystal of over 24 atoms, and those with Pr, Nd or a noble gas.", "properties": {"valence offset": {"bar": "missed, with a mean error in a change of 0.92 eV, against a bar of 0.35 and 1.76 for predicting no change", "least_change_taken_as_resolved": "0.95 eV"}, "conduction offset": {"bar": "missed, with a mean error in a change of 0.70 eV, against a bar of 0.35 and 1.42 for predicting no change", "least_change_taken_as_resolved": "0.95 eV"}}}, "known_limit": "Our DFT code often warns that a k-mesh, which is shifted off Γ, lacks the crystal's symmetry. For 107 bulk crystals with that warning, the HSE06 gaps were within 0.1 eV of VASP's. Its effect on the slabs is untested.", "warnings": ["Spin–orbit coupling may close or invert SnSb₂Te₄'s gap, which these edges don't allow for, so they may be out by a few tenths of an eV.", "Nothing tests how far the two crystals would react in time, or whether this interface could be grown. Other faces, endings or oxygen contents can give very different values."], "substrate": {"formula": "SnSb2Te4", "space_group": "R-3m", "lattice_lengths_A": [4.333, 4.333, 42.31], "face": "(0001)", "cells_in_the_ending": 1, "outer_planes_before_relaxing": "Te, Sb at 1.7 Å", "on_the_relaxed_bare_face": "each element's outermost atom lies at a depth of 0.0 Å for Te, 1.7 Å for Sb and 5.5 Å for Sn", "hse06_gap_eV": 0.22, "r2scan_rvv10_gap_without_spin_orbit_coupling_eV": 0.43, "spin_orbit_coupling_included": true, "bare_ionisation_energy_eV": 4.79, "bare_electron_affinity_eV": 4.57}, "film": {"formula": "MgF2", "space_group": "P4_2/mnm", "lattice_lengths_A": [4.586, 4.586, 3.027], "face": "(110)", "cells_in_the_ending": 1, "outer_planes_before_relaxing": "F, Mg₂F₂ at 1.3 Å, F at 2.6 Å", "on_the_relaxed_bare_face": "each element's outermost atom lies at a depth of 0.0 Å for F and 1.1 Å for Mg", "note": "The lattice lengths are the unstrained crystal's, and the bare levels the strained film's.", "hse06_gap_eV": 9.63, "r2scan_rvv10_gap_without_spin_orbit_coupling_eV": 8.14, "spin_orbit_coupling_included": false, "bare_ionisation_energy_eV": 11.23, "bare_electron_affinity_eV": 1.6}, "fit": "5 cells of MgF₂(110) on 6 of SnSb₂Te₄(0001), with [1-1-2] along [1-210], in 97.6 Å² and 264 atoms; the film is strained by +3.7% and −4.2% in the plane and −0.6% along its normal", "values": {"valence_offset_eV": -6.5, "conduction_offset_eV": 2.91, "work_of_separation_J_per_m2": 0.22, "shortest_distance_across_A": 2.98, "interface_dipole_eV": -0.06, "alignment": "straddling (type I), with the lower conduction edge in SnSb₂Te₄ and the higher valence edge in SnSb₂Te₄"}, "standard_errors": {}, "definitions": {"valence_offset_eV": "The film's valence edge less the substrate's.", "conduction_offset_eV": "The film's conduction edge less the substrate's.", "work_of_separation_J_per_m2": "The energy to part the interface into two relaxed slabs, with the film still strained.", "shortest_distance_across_A": "The shortest distance between an atom of the substrate and one of the film.", "interface_dipole_eV": "How far joining raises the film's levels against the substrate's, from where a common vacuum level puts them."}, "search": ["the learned potential PET-MAD, with D3's dispersion, relaxed 32 placings, and has a work of separation of 0.23 J/m² for this one", "SnSb₂Te₄ ends, before relaxing and in one cell of its face, in Te, Sb at 1.7 Å", "MgF₂ ends, before relaxing and in one cell of its face, in F, Mg₂F₂ at 1.3 Å, F at 2.6 Å"], "other_endings": [], "bonding": "shortest distance across 2.98 Å (F–Te, the film's atom first); contacts within 1.17 times their covalent radii and 0.7 Å of both atoms' shortest: none", "structure": {"cell_A": [[-8.666, 0.0, 0.0], [2.166, -11.257, 0.0], [0.0, 0.0, 60.48]], "symbols": "Te Sb Te Sn Te Sb Te Te Sb Te Sn Te Sb Te Te Sb Te Sn Te Sb Te Te Sb Te Sn Te Sb Te Te Sb Te Sn Te Sb Te Te Sb Te Sn Te Sb Te Te Sb Te Sn Te Sb Te Te Sb Te Sn Te Sb Te Te Sb Te Sn Te Sb Te Te Sb Te Sn Te Sb Te Te Sb Te Sn Te Sb Te Te Sb Te Sn Te Sb Te F Mg Mg F F F F Mg Mg F F F F Mg Mg F F F F Mg Mg F F F F Mg Mg F F F F Mg Mg F F F F Mg Mg F F F F Mg Mg F F F F Mg Mg F F F F Mg Mg F F F F Mg Mg F F F F Mg Mg F F F F Mg Mg F F F F Mg Mg F F F F Mg Mg F F F F Mg Mg F F F F Mg Mg F F F F Mg Mg F F F F Mg Mg F F F F Mg Mg F F F F Mg Mg F F F F Mg Mg F F F F Mg Mg F F F F Mg Mg F F F F Mg Mg F F F F Mg Mg F F F F Mg Mg F F F F Mg Mg F F F F Mg Mg F F F F Mg Mg F F F", "substrate_atoms": 84, "positions_from_the_learned_potential_A": [[-2.16, -6.25, 6.97], [-4.33, -7.5, 8.63], [-4.33, -5.0, 10.62], [-2.17, -6.25, 12.49], [-4.33, -7.5, 14.37], [-4.33, -5.0, 16.35], [-2.17, -6.25, 18.0], [-4.33, -7.5, 21.08], [-4.33, -5.0, 22.74], [-2.17, -6.25, 24.71], [-4.33, -7.5, 26.59], [-4.35, -4.98, 28.44], [-2.14, -6.27, 30.43], [-2.09, -3.72, 32.07], [-4.33, -2.5, 6.97], [-6.5, -3.75, 8.63], [-6.5, -1.25, 10.62], [-4.33, -2.5, 12.49], [-6.5, -3.75, 14.37], [-6.5, -1.25, 16.35], [-4.33, -2.5, 18.0], [-6.5, -3.75, 21.08], [-6.5, -1.25, 22.74], [-4.33, -2.5, 24.71], [-6.5, -3.75, 26.59], [-6.46, -1.23, 28.44], [-4.31, -2.51, 30.46], [-2.14, -11.23, 32.1], [-6.5, -6.25, 6.97], [0.0, -7.5, 8.63], [-0.0, -5.0, 10.62], [-6.5, -6.25, 12.49], [0.0, -7.5, 14.37], [-0.0, -5.0, 16.35], [-6.5, -6.25, 18.0], [0.0, -7.5, 21.08], [0.0, -5.0, 22.74], [-6.5, -6.25, 24.71], [-0.0, -7.5, 26.59], [0.01, -5.01, 28.44], [-6.5, -6.24, 30.44], [-6.51, -3.77, 32.12], [0.0, -2.5, 6.97], [-2.16, -3.75, 8.63], [-2.17, -1.25, 10.62], [0.0, -2.5, 12.49], [-2.17, -3.75, 14.37], [-2.17, -1.25, 16.35], [-0.0, -2.5, 18.0], [-2.17, -3.75, 21.08], [-2.17, -1.25, 22.74], [-0.0, -2.5, 24.71], [-2.17, -3.75, 26.59], [-2.17, -1.27, 28.44], [-0.01, -2.5, 30.41], [-0.07, -0.02, 32.06], [0.0, -10.0, 6.97], [-2.16, -11.25, 8.63], [-2.17, -8.75, 10.62], [-0.0, -10.01, 12.49], [-2.17, -11.26, 14.37], [-2.17, -8.76, 16.35], [-0.0, -10.01, 18.0], [-2.17, -11.26, 21.08], [-2.17, -8.76, 22.74], [-0.0, -10.01, 24.71], [-4.33, -0.0, 26.59], [-2.2, -8.74, 28.45], [-0.0, -10.02, 30.41], [-0.02, -7.53, 32.04], [-4.33, -10.0, 6.97], [-6.5, -11.25, 8.63], [-6.5, -8.75, 10.62], [-4.33, -10.01, 12.49], [-6.5, -11.26, 14.37], [-6.5, -8.76, 16.35], [-4.33, -10.01, 18.0], [-6.5, -11.26, 21.08], [-6.5, -8.76, 22.74], [-4.33, -10.01, 24.71], [0.0, 0.0, 26.59], [-6.48, -8.76, 28.44], [-4.34, -10.01, 30.46], [-4.32, -7.49, 32.12], [-5.28, -6.35, 53.51], [1.22, -8.6, 52.1], [-4.19, -7.47, 52.39], [-5.53, -8.89, 52.33], [1.47, -10.56, 52.3], [-5.28, -6.35, 50.97], [1.23, -8.6, 50.2], [-5.28, -6.35, 49.01], [-6.36, -9.72, 48.92], [1.0, -11.11, 48.97], [-5.06, -8.34, 48.96], [1.22, -8.6, 47.69], [-5.27, -6.34, 47.0], [1.22, -8.6, 45.73], [-4.19, -7.47, 45.73], [-5.5, -8.86, 45.73], [1.44, -10.59, 45.73], [-5.28, -6.35, 44.46], [1.23, -8.6, 43.77], [-5.28, -6.35, 42.51], [-6.36, -9.72, 42.51], [1.0, -11.11, 42.51], [-5.06, -8.34, 42.5], [1.22, -8.6, 41.24], [-5.27, -6.34, 40.55], [1.22, -8.6, 39.25], [-4.2, -7.48, 39.33], [-5.5, -8.86, 39.26], [1.44, -10.59, 39.25], [-5.3, -6.36, 38.03], [1.22, -8.59, 37.27], [-5.27, -6.33, 36.14], [-6.35, -9.72, 35.9], [0.99, -11.14, 35.92], [-5.03, -8.3, 35.91], [1.22, -8.63, 34.74], [-7.44, -4.1, 53.51], [-0.94, -6.35, 52.1], [-6.36, -5.22, 52.39], [0.97, -6.64, 52.33], [-0.69, -8.31, 52.3], [-7.45, -4.1, 50.97], [-0.94, -6.34, 50.2], [-7.44, -4.1, 49.01], [0.14, -7.47, 48.92], [-1.16, -8.86, 48.97], [-7.23, -6.09, 48.96], [-0.95, -6.35, 47.69], [-7.44, -4.09, 47.0], [-0.94, -6.35, 45.73], [-6.36, -5.22, 45.73], [1.0, -6.6, 45.73], [-0.72, -8.34, 45.73], [-7.45, -4.1, 44.46], [-0.94, -6.34, 43.77], [-7.44, -4.09, 42.51], [0.14, -7.47, 42.51], [-1.17, -8.86, 42.51], [-7.22, -6.09, 42.5], [-0.95, -6.35, 41.24], [-7.44, -4.09, 40.55], [-0.94, -6.35, 39.25], [-6.37, -5.22, 39.32], [1.0, -6.61, 39.27], [-0.73, -8.34, 39.24], [-7.48, -4.12, 38.02], [-0.9, -6.32, 37.27], [-7.47, -4.11, 36.12], [0.14, -7.47, 35.88], [-1.2, -8.88, 35.9], [-7.18, -6.06, 35.83], [-0.97, -6.34, 34.75], [-3.11, -8.6, 53.51], [-5.28, -10.85, 52.1], [-2.03, -9.72, 52.39], [-3.36, -11.14, 52.33], [-7.19, -1.56, 52.3], [-3.12, -8.6, 50.97], [-5.27, -10.85, 50.2], [-3.11, -8.6, 49.01], [-6.36, -0.72, 48.92], [-7.66, -2.1, 48.97], [-2.89, -10.59, 48.96], [-5.28, -10.85, 47.69], [-3.11, -8.6, 47.0], [-5.28, -10.85, 45.73], [-2.03, -9.72, 45.73], [-3.33, -11.11, 45.73], [-7.22, -1.59, 45.73], [-3.11, -8.6, 44.46], [-5.27, -10.85, 43.77], [-3.11, -8.6, 42.51], [-6.36, -0.72, 42.51], [-7.67, -2.1, 42.51], [-2.89, -10.59, 42.5], [-5.28, -10.85, 41.24], [-3.11, -8.6, 40.55], [-5.28, -10.85, 39.25], [-2.03, -9.73, 39.33], [-3.33, -11.11, 39.27], [-7.23, -1.59, 39.24], [-3.12, -8.62, 38.04], [-5.27, -10.85, 37.28], [-3.12, -8.62, 36.14], [-6.35, -0.73, 35.9], [-7.7, -2.13, 35.93], [-2.84, -10.58, 35.93], [-5.21, -10.81, 34.76], [-0.94, -10.85, 53.51], [-5.28, -1.85, 52.1], [-2.03, -0.72, 52.39], [-3.36, -2.13, 52.33], [-5.03, -3.81, 52.3], [-0.95, -10.85, 50.97], [-5.27, -1.84, 50.2], [-0.95, -10.85, 49.01], [-4.19, -2.97, 48.92], [-5.49, -4.35, 48.97], [-2.89, -1.59, 48.96], [-5.28, -1.85, 47.69], [-0.94, -10.85, 47.0], [-5.28, -1.84, 45.73], [-2.03, -0.72, 45.73], [-3.33, -2.1, 45.73], [-5.06, -3.84, 45.73], [-0.95, -10.85, 44.46], [-5.27, -1.84, 43.77], [-0.94, -10.85, 42.51], [-4.19, -2.97, 42.51], [-5.5, -4.35, 42.51], [-2.89, -1.59, 42.5], [-5.28, -1.85, 41.24], [-0.94, -10.85, 40.55], [-5.28, -1.84, 39.25], [-2.03, -0.72, 39.33], [-3.33, -2.1, 39.28], [-5.07, -3.84, 39.24], [-0.94, -10.86, 38.02], [-5.26, -1.82, 37.28], [-0.93, -10.85, 36.12], [-4.21, -2.97, 35.91], [-5.55, -4.37, 36.02], [-2.86, -1.57, 35.85], [-5.3, -1.87, 34.74], [-0.94, -1.84, 53.51], [-3.11, -4.1, 52.1], [0.14, -2.97, 52.39], [-1.2, -4.39, 52.33], [-2.86, -6.06, 52.3], [-0.95, -1.85, 50.97], [-3.11, -4.09, 50.2], [-0.95, -1.84, 49.01], [-2.03, -5.22, 48.92], [-3.33, -6.6, 48.97], [-0.73, -3.84, 48.96], [-3.11, -4.1, 47.69], [-0.94, -1.84, 47.0], [-3.11, -4.09, 45.73], [0.14, -2.97, 45.73], [-1.17, -4.35, 45.73], [-2.89, -6.09, 45.73], [-0.95, -1.85, 44.46], [-3.11, -4.09, 43.77], [-0.94, -1.84, 42.51], [-2.03, -5.22, 42.51], [-3.33, -6.6, 42.51], [-0.72, -3.84, 42.5], [-3.11, -4.1, 41.24], [-0.94, -1.84, 40.55], [-3.11, -4.09, 39.26], [0.14, -2.97, 39.33], [-1.16, -4.35, 39.28], [-2.9, -6.09, 39.23], [-0.96, -1.86, 38.03], [-3.08, -4.06, 37.28], [-0.95, -1.85, 36.14], [-2.04, -5.23, 35.92], [-3.35, -6.65, 35.99], [-0.72, -3.8, 35.84], [-3.24, -4.21, 34.79]], "relaxed_positions_A": [[-2.16, -6.25, 6.97], [-4.33, -7.5, 8.63], [-4.33, -5.0, 10.62], [-2.17, -6.25, 12.49], [-4.33, -7.5, 14.37], [-4.33, -5.0, 16.35], [-2.17, -6.25, 18.0], [-4.33, -7.5, 21.08], [-4.33, -5.0, 22.74], [-2.17, -6.25, 24.71], [-4.33, -7.5, 26.59], [-4.34, -4.99, 28.48], [-2.14, -6.25, 30.45], [-2.09, -3.72, 32.09], [-4.33, -2.5, 6.97], [-6.5, -3.75, 8.63], [-6.5, -1.25, 10.62], [-4.33, -2.5, 12.49], [-6.5, -3.75, 14.37], [-6.5, -1.25, 16.35], [-4.33, -2.5, 18.0], [-6.5, -3.75, 21.08], [-6.5, -1.25, 22.74], [-4.33, -2.5, 24.71], [-6.5, -3.75, 26.59], [-6.47, -1.24, 28.47], [-4.31, -2.48, 30.49], [-2.12, -11.23, 32.15], [-6.5, -6.25, 6.97], [0.0, -7.5, 8.63], [-0.0, -5.0, 10.62], [-6.5, -6.25, 12.49], [0.0, -7.5, 14.37], [0.0, -5.0, 16.35], [-6.5, -6.25, 18.0], [0.0, -7.5, 21.08], [0.0, -5.0, 22.74], [-6.5, -6.25, 24.71], [0.0, -7.5, 26.59], [0.01, -5.04, 28.48], [-6.51, -6.22, 30.47], [-6.52, -3.79, 32.17], [0.0, -2.5, 6.97], [-2.16, -3.75, 8.63], [-2.17, -1.25, 10.62], [0.0, -2.5, 12.49], [-2.17, -3.75, 14.37], [-2.17, -1.25, 16.35], [0.0, -2.5, 18.0], [-2.17, -3.75, 21.08], [-2.17, -1.25, 22.74], [0.0, -2.5, 24.71], [-2.17, -3.75, 26.59], [-2.17, -1.29, 28.48], [-0.02, -2.48, 30.43], [-0.06, -0.04, 32.09], [0.0, -10.0, 6.97], [-2.16, -11.25, 8.63], [-2.17, -8.75, 10.62], [0.0, -10.01, 12.49], [-2.17, -11.26, 14.37], [-2.17, -8.76, 16.35], [0.0, -10.01, 18.0], [-2.17, -11.26, 21.08], [-2.17, -8.76, 22.74], [0.0, -10.01, 24.71], [-4.33, 0.0, 26.59], [-2.19, -8.76, 28.48], [-0.0, -10.0, 30.43], [-0.01, -7.53, 32.05], [-4.33, -10.0, 6.97], [-6.5, -11.25, 8.63], [-6.5, -8.75, 10.62], [-4.33, -10.01, 12.49], [-6.5, -11.26, 14.37], [-6.5, -8.76, 16.35], [-4.33, -10.01, 18.0], [-6.5, -11.26, 21.08], [-6.5, -8.76, 22.74], [-4.33, -10.01, 24.71], [0.0, 0.0, 26.59], [-6.48, -8.78, 28.48], [-4.34, -9.97, 30.49], [-4.32, -7.51, 32.18], [-5.28, -6.35, 53.49], [1.22, -8.6, 52.08], [-4.2, -7.48, 52.37], [-5.53, -8.89, 52.31], [1.47, -10.56, 52.28], [-5.29, -6.35, 50.95], [1.22, -8.6, 50.18], [-5.28, -6.35, 48.99], [-6.37, -9.73, 48.89], [1.0, -11.11, 48.95], [-5.07, -8.34, 48.94], [1.21, -8.6, 47.67], [-5.28, -6.35, 46.97], [1.22, -8.6, 45.71], [-4.2, -7.47, 45.71], [-5.51, -8.86, 45.71], [1.44, -10.59, 45.71], [-5.29, -6.35, 44.44], [1.22, -8.6, 43.75], [-5.28, -6.35, 42.48], [-6.37, -9.73, 42.48], [0.99, -11.11, 42.49], [-5.06, -8.34, 42.48], [1.21, -8.6, 41.22], [-5.28, -6.35, 40.53], [1.22, -8.6, 39.22], [-4.2, -7.48, 39.28], [-5.5, -8.86, 39.25], [1.43, -10.59, 39.25], [-5.3, -6.36, 38.0], [1.21, -8.59, 37.25], [-5.26, -6.32, 36.09], [-6.35, -9.72, 35.86], [0.99, -11.14, 35.9], [-5.04, -8.29, 35.92], [1.21, -8.64, 34.72], [-7.45, -4.1, 53.49], [-0.95, -6.35, 52.08], [-6.37, -5.22, 52.37], [0.96, -6.64, 52.31], [-0.7, -8.31, 52.28], [-7.46, -4.1, 50.95], [-0.95, -6.35, 50.18], [-7.45, -4.1, 48.99], [0.13, -7.47, 48.89], [-1.17, -8.86, 48.95], [-7.23, -6.09, 48.94], [-0.95, -6.35, 47.67], [-7.45, -4.1, 46.97], [-0.95, -6.35, 45.71], [-6.37, -5.22, 45.71], [0.99, -6.61, 45.71], [-0.73, -8.34, 45.71], [-7.45, -4.1, 44.44], [-0.95, -6.35, 43.75], [-7.45, -4.1, 42.48], [0.13, -7.47, 42.48], [-1.17, -8.86, 42.49], [-7.23, -6.09, 42.48], [-0.95, -6.35, 41.22], [-7.45, -4.1, 40.53], [-0.95, -6.35, 39.22], [-6.37, -5.22, 39.28], [1.0, -6.61, 39.26], [-0.73, -8.34, 39.24], [-7.49, -4.11, 37.99], [-0.9, -6.32, 37.26], [-7.47, -4.11, 36.06], [0.14, -7.47, 35.83], [-1.2, -8.88, 35.88], [-7.18, -6.07, 35.81], [-0.97, -6.33, 34.74], [-3.12, -8.6, 53.49], [-5.28, -10.85, 52.08], [-2.03, -9.73, 52.37], [-3.37, -11.14, 52.31], [-7.2, -1.56, 52.28], [-3.12, -8.6, 50.95], [-5.28, -10.85, 50.18], [-3.12, -8.6, 48.99], [-6.37, -0.72, 48.89], [-7.67, -2.1, 48.95], [-2.9, -10.59, 48.94], [-5.29, -10.85, 47.67], [-3.11, -8.6, 46.97], [-5.28, -10.85, 45.71], [-2.03, -9.73, 45.71], [-3.34, -11.11, 45.71], [-7.23, -1.59, 45.71], [-3.12, -8.6, 44.44], [-5.28, -10.85, 43.75], [-3.12, -8.6, 42.48], [-6.37, -0.72, 42.48], [-7.67, -2.1, 42.49], [-2.9, -10.59, 42.48], [-5.29, -10.85, 41.22], [-3.11, -8.6, 40.53], [-5.28, -10.85, 39.22], [-2.03, -9.73, 39.29], [-3.33, -11.11, 39.26], [-7.23, -1.59, 39.24], [-3.12, -8.62, 38.0], [-5.28, -10.86, 37.26], [-3.13, -8.62, 36.09], [-6.35, -0.73, 35.86], [-7.7, -2.12, 35.91], [-2.85, -10.58, 35.94], [-5.19, -10.78, 34.75], [-0.95, -10.85, 53.49], [-5.28, -1.85, 52.08], [-2.03, -0.72, 52.37], [-3.37, -2.14, 52.31], [-5.03, -3.81, 52.28], [-0.96, -10.86, 50.95], [-5.28, -1.84, 50.18], [-0.95, -10.85, 48.99], [-4.2, -2.97, 48.89], [-5.5, -4.35, 48.95], [-2.9, -1.59, 48.94], [-5.29, -1.85, 47.67], [-0.95, -10.85, 46.97], [-5.28, -1.84, 45.71], [-2.03, -0.72, 45.71], [-3.34, -2.1, 45.71], [-5.06, -3.84, 45.71], [-0.95, -10.85, 44.44], [-5.28, -1.84, 43.75], [-0.95, -10.85, 42.48], [-4.2, -2.97, 42.48], [-5.51, -4.35, 42.49], [-2.9, -1.59, 42.48], [-5.29, -1.85, 41.22], [-0.95, -10.85, 40.53], [-5.28, -1.84, 39.22], [-2.03, -0.72, 39.29], [-3.34, -2.1, 39.27], [-5.07, -3.84, 39.23], [-0.94, -10.86, 37.99], [-5.26, -1.82, 37.26], [-0.93, -10.85, 36.07], [-4.22, -2.97, 35.87], [-5.55, -4.36, 36.03], [-2.86, -1.57, 35.84], [-5.31, -1.88, 34.72], [-0.95, -1.85, 53.49], [-3.12, -4.1, 52.08], [0.13, -2.97, 52.37], [-1.2, -4.39, 52.31], [-2.87, -6.06, 52.28], [-0.96, -1.85, 50.95], [-3.11, -4.09, 50.18], [-0.95, -1.85, 48.99], [-2.03, -5.22, 48.89], [-3.33, -6.61, 48.95], [-0.73, -3.84, 48.94], [-3.12, -4.1, 47.67], [-0.95, -1.84, 46.97], [-3.12, -4.1, 45.71], [0.13, -2.97, 45.71], [-1.17, -4.35, 45.71], [-2.9, -6.09, 45.71], [-0.95, -1.85, 44.44], [-3.11, -4.1, 43.75], [-0.95, -1.84, 42.48], [-2.03, -5.22, 42.48], [-3.34, -6.61, 42.49], [-0.73, -3.84, 42.48], [-3.12, -4.1, 41.22], [-0.95, -1.84, 40.53], [-3.12, -4.09, 39.23], [0.13, -2.98, 39.29], [-1.17, -4.36, 39.27], [-2.9, -6.09, 39.23], [-0.96, -1.86, 38.0], [-3.07, -4.05, 37.27], [-0.95, -1.84, 36.09], [-2.04, -5.23, 35.88], [-3.34, -6.66, 36.0], [-0.73, -3.8, 35.83], [-3.27, -4.23, 34.78]], "largest_force_eV_per_A": 0.065}, "run_times": ["structure search with the learned potential PET-MAD and D3 (264 atoms): 657 s on 16 vCPUs (AMD EPYC).", "r²SCAN+rVV10 potentials and edges of a bulk crystal in our DFT code, 2 runs (6 to 7 atoms): 3 to 6 s each on 16 vCPUs (AMD EPYC).", "HSE06 band edges of a bulk crystal in our DFT code, 2 runs (6 to 7 atoms): 5 to 11 s each on 16 vCPUs (AMD EPYC, Intel Xeon).", "r²SCAN+rVV10 relaxation of a slab in our DFT code, 3 runs (84 to 264 atoms): 80 to 2,719 s each on 16 vCPUs (Intel Xeon).", "r²SCAN+rVV10 single point of a slab in our DFT code, 3 runs (84 to 264 atoms): 54 to 1,233 s each on 16 vCPUs (AMD EPYC, Intel Xeon)."]}